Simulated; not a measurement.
{"series": "Thermal ALD on θ-CuAl₂(001) with AlCl3 and then H2", "what_changes": "the metal's precursor", "about": "These values are gathered from the members' own records, and the series may have further members that aren't given here. A pair of members is compared in the methods that have both. The methods disagree on it if two put it in opposite orders, each by more than any stated margin, and it's otherwise too close to tell if one is within that margin. Signs are counted likewise. A percentage is null where the mean size is within the margin. Agreement between methods doesn't show that they're right.", "quantities": [{"quantity": "the lowest temperature at which the precursor by itself goes on depositing its metal, or a carbide, nitride, oxide or phosphide of it, in K", "methods_and_checks": ["Our own mean-field simulations of thermal ALD on one face of the film, every 25 °C from 50 to 650 °C, with rate constants from plane-wave DFT: rev-vdW-DF2's structures and vibrations, and each functional's single points. Doses are 10 Pa of the precursor for 2 s and 100 Pa of each co-reactant for 10 s. optB88-vdW is close kin to rev-vdW-DF2, and RPBE has no dispersion, which can give a molecule a false barrier to landing. The model has only the film's own surface and buries free carbon only where a quantity says so, so it can miss the decomposition that ends a real window. It assumes that by-products never return, so that an uphill cycle can run, that a dose of Si or B limits itself, and that just one layer of a compound film can react in a cycle, and mixes freely. It also assumes that H and a co-reactant's own species don't crowd the precursor's, though in DFT's layers they do. Many windows rest on that, so a note gives rev-vdW-DF2's value with shared crowding where it differs. Each cycle has its own list of steps, whose choice can change a carbon-bearing precursor's growth hundreds of times, and decide whether there is any. A full layer can jam, since a step's products need their whole size in it, which can give a false lack of growth. Growth can be very sensitive to those sizes: making one residue 7% smaller cut one cycle's a hundredfold, and giving fragments that differ only in H their own sizes, in place of one, moved some onsets by over 200 K, in several functionals alike. Growth counts as the film's where it's near its composition, the precursor doesn't go on depositing with its residues, and no one foreign solid stays favoured, with over one atom a nm² of its foreign elements on the face, through all the doses (in unlimited growth, the precursor's) of the last cycle, or of most of the last ones where they swing. One usually is after some dose, so a real film may be impure. Growth doesn't count as self-limited where a longer dose of the precursor, or of a co-reactant with Al or Zn, was found to raise the deposit steeply, to several layers. All four functionals put every checked deposition from a halide, a carbonyl or RuO4 too far uphill, by about half of its enthalpy's mean size, so a lack of growth, or etching, may be false even where they agree. This model missed our pass mark against published processes (70% of each outcome right, and temperatures within 50 K, better than guessing their median and 75% in order). So did an earlier version, whose cases guided its changes. It ran at its own doses, on flat faces, and is fitted to no case, but wasn't built blind to any. Growth counted, self-limited or not, at any temperature that the paper tried, unless one foreign solid stayed favoured. The figures are rev-vdW-DF2's. Its new cases are too few for a pass. Of 6 processes that grew the metal, it grew it in 3, but all of those are just old cases with one more dose. In 6 that grew an oxide or a nitride, it grew no metal, but nothing else either. For 7 precursors, its temperatures of decomposition were a mean 219 K from the published ones (42% of the absolute temperature; +162 K with its sign), or 120 K (23%; +40 K) if their carbon can become graphite, against 85 K for guessing their median. Many of the published ones are only upper bounds, and one is disputed. On the old cases, which are no test of the changes, it grew the metal in 19 of the 24 that did (RPBE in 4, and rev-vdW-DF2 in 2 if every adsorbate crowds every other), and wrongly in 3 of the 11 that didn't. It was off by 78 K (16%; +58 K) in 18 lowest reported temperatures of growth, against 47 K for guessing, and by 267 K (50%; +255 K) in 8 of decomposition, or 126 K (24%; +37 K) with graphite, against 86 K. Temperatures outside 50 to 650 °C count as those ends, and without graphite 9 of the 15 precursors didn't decompose below 650 °C. Most of the processes that grew the metal burn the ligands of Ru, Rh or Ir, and none confirms the model's growth from a chloride, or of a silicide or an aluminide. The model also missed our pass mark on published processes for Co, Cu, Ni, Pt, W and four nitrides, with no silicide or aluminide among them. They were listed beforehand, but the model was then changed after runs on closely related cycles, and a few weren't calculated. In rev-vdW-DF2 it grew the metal in 13 of 15 that did (7 if every adsorbate crowds every other, and 4 in RPBE), though two of those were only a Cu precursor's own decomposition. The count stayed at 13 until more of nitrogen's steps were added, which made it 14, but that came after these results had been seen, so the gain is no test. It grew the metal in just 2 of 12 more that had been set aside as poorer tests. It grew a conducting nitride in 2 of 10 that did, and only from 450 °C. Of 28 that gave an oxide, another nitride or nothing, it wrongly grew the conductor in 11 (4 with that crowding), and nothing in 14. With O₂ or O₃ as the only co-reactant, all 12 processes of Co, Cu, Ni and W really gave oxides, but it gave the metal in 7. It was off by a mean 122 K (23% of the absolute temperature; +89 K with its sign) in 11 lowest reported temperatures of growth, most of all on the nitrides, against 79 K for guessing their median. In 11 temperatures of decomposition, many only bounds and none on Cu or Ni, it was off by 264 K (51%; +264 K), or 135 K (26%; +84 K) with graphite, against 66 K. Those figures count as 650 °C the 2 that didn't grow below that, and the 7 that didn't decompose (1 with graphite)."], "members": [{"member": "Cu(P(CH3)3)(acac)", "note": "No temperature can be given in rev-vdW-DF2, r²SCAN+rVV10, optB88-vdW and RPBE. As the precursor lands, a ligand already lets go of much of its hold on the metal, so its binding includes that, and its first barriers aren't those of the whole molecule. Whether a search finds such a form is partly chance, and can make similar precursors' binding differ by over 2 eV. The precursor's carbon has no sink in the model's main runs, so any that stays shuts the face, and limits the growth by assumption. A lack of deposition by the precursor alone, or a window's upper end, is therefore no sign that it's stable. In the other limit, if its carbon can also become graphite with no barrier, which may be too easy, the precursor alone still stops up to 650 °C in rev-vdW-DF2. Other residues, or fragments that don't reach bare C, can still shut the face, so that is no sign of stability either. Near or below the simulated amounts of Cu* and O*, DFT's layers rebuild the face or react, so their saturation is unsure, and a real face may go on reacting."}, {"member": "Cu(P(CH3)3)Cp", "note": "No temperature can be given in rev-vdW-DF2, r²SCAN+rVV10, optB88-vdW and RPBE. As the precursor lands, a ligand already lets go of much of its hold on the metal, so its binding includes that, and its first barriers aren't those of the whole molecule. Whether a search finds such a form is partly chance, and can make similar precursors' binding differ by over 2 eV. The precursor's carbon has no sink in the model's main runs, so any that stays shuts the face, and limits the growth by assumption. A lack of deposition by the precursor alone, or a window's upper end, is therefore no sign that it's stable. In the other limit, if its carbon can also become graphite with no barrier, which may be too easy, the precursor alone first goes on depositing at 325 °C in rev-vdW-DF2. Only bare C atoms and chains become graphite, so any other fragments can jam the face, and delay that by over 100 K. Near or below the simulated amounts of Cu*, DFT's layers rebuild the face or react, so their saturation is unsure, and a real face may go on reacting."}, {"member": "Cu(acac)2", "note": "No temperature can be given in rev-vdW-DF2, r²SCAN+rVV10, optB88-vdW and RPBE. As the precursor lands, a ligand already lets go of much of its hold on the metal, so its binding includes that, and its first barriers aren't those of the whole molecule. Whether a search finds such a form is partly chance, and can make similar precursors' binding differ by over 2 eV. The precursor's carbon has no sink in the model's main runs, so any that stays shuts the face, and limits the growth by assumption. A lack of deposition by the precursor alone, or a window's upper end, is therefore no sign that it's stable. In the other limit, if its carbon can also become graphite with no barrier, which may be too easy, the precursor alone still stops up to 650 °C in rev-vdW-DF2. Other residues, or fragments that don't reach bare C, can still shut the face, so that is no sign of stability either. Near or below the simulated amounts of Cu* and O*, DFT's layers rebuild the face or react, so their saturation is unsure, and a real face may go on reacting."}, {"member": "Cu(dmap)2", "note": "No temperature can be given in rev-vdW-DF2, r²SCAN+rVV10, optB88-vdW and RPBE. As the precursor lands, a ligand already lets go of much of its hold on the metal, so its binding includes that, and its first barriers aren't those of the whole molecule. Whether a search finds such a form is partly chance, and can make similar precursors' binding differ by over 2 eV. The precursor's carbon has no sink in the model's main runs, so any that stays shuts the face, and limits the growth by assumption. A lack of deposition by the precursor alone, or a window's upper end, is therefore no sign that it's stable. In the other limit, if its carbon can also become graphite with no barrier, which may be too easy, the precursor alone still stops up to 650 °C in rev-vdW-DF2. Other residues, or fragments that don't reach bare C, can still shut the face, so that is no sign of stability either. Near or below the simulated amounts of Cu*, dmap* and O*, DFT's layers rebuild the face or react, so their saturation is unsure, and a real face may go on reacting."}, {"member": "Cu(hfac)(cod)", "note": "No temperature can be given in rev-vdW-DF2, r²SCAN+rVV10, optB88-vdW and RPBE. As the precursor lands, a ligand already lets go of much of its hold on the metal, so its binding includes that, and its first barriers aren't those of the whole molecule. Whether a search finds such a form is partly chance, and can make similar precursors' binding differ by over 2 eV. The precursor's carbon has no sink in the model's main runs, so any that stays shuts the face, and limits the growth by assumption. A lack of deposition by the precursor alone, or a window's upper end, is therefore no sign that it's stable. In the other limit, if its carbon can also become graphite with no barrier, which may be too easy, the precursor alone still stops up to 650 °C in rev-vdW-DF2. Other residues, or fragments that don't reach bare C, can still shut the face, so that is no sign of stability either. Near or below the simulated amounts of Cu* and F*, DFT's layers rebuild the face or react, so their saturation is unsure, and a real face may go on reacting."}, {"member": "Cu(hfac)(vtms)", "note": "No temperature can be given in rev-vdW-DF2, r²SCAN+rVV10, optB88-vdW and RPBE. The precursor's carbon has no sink in the model's main runs, so any that stays shuts the face, and limits the growth by assumption. A lack of deposition by the precursor alone, or a window's upper end, is therefore no sign that it's stable. In the other limit, if its carbon can also become graphite with no barrier, which may be too easy, the precursor alone still stops up to 650 °C in rev-vdW-DF2. Other residues, or fragments that don't reach bare C, can still shut the face, so that is no sign of stability either. Near or below the simulated amounts of Cu* and F*, DFT's layers rebuild the face or react, so their saturation is unsure, and a real face may go on reacting."}, {"member": "Cu(hfac)2", "note": "No temperature can be given in rev-vdW-DF2, r²SCAN+rVV10, optB88-vdW and RPBE. As the precursor lands, a ligand already lets go of much of its hold on the metal, so its binding includes that, and its first barriers aren't those of the whole molecule. Whether a search finds such a form is partly chance, and can make similar precursors' binding differ by over 2 eV. The precursor's carbon has no sink in the model's main runs, so any that stays shuts the face, and limits the growth by assumption. A lack of deposition by the precursor alone, or a window's upper end, is therefore no sign that it's stable. In the other limit, if its carbon can also become graphite with no barrier, which may be too easy, the precursor alone still stops up to 650 °C in rev-vdW-DF2. Other residues, or fragments that don't reach bare C, can still shut the face, so that is no sign of stability either. Near or below the simulated amounts of Cu*, F* and O*, DFT's layers rebuild the face or react, so their saturation is unsure, and a real face may go on reacting."}, {"member": "[Cu(Me-amd)]2", "note": "No temperature can be given in RPBE. With shared crowding, none. Any metal from the precursor by itself grows at this compound face's rates, though it would soon cover the face, so such growth may be false. As the precursor lands, a ligand already lets go of much of its hold on the metal, so its binding includes that, and its first barriers aren't those of the whole molecule. Whether a search finds such a form is partly chance, and can make similar precursors' binding differ by over 2 eV. The precursor's carbon has no sink in the model's main runs, so any that stays shuts the face, and limits the growth by assumption. A lack of deposition by the precursor alone, or a window's upper end, is therefore no sign that it's stable. In the other limit, if its carbon can also become graphite with no barrier, which may be too easy, the precursor alone first goes on depositing at 625 °C in rev-vdW-DF2. Only bare C atoms and chains become graphite, so any other fragments can jam the face, and delay that by over 100 K. Near or below the simulated amounts of Cu* and N*, DFT's layers rebuild the face or react, so their saturation is unsure, and a real face may go on reacting.", "rev-vdW-DF2": 848.0, "r²SCAN+rVV10": 923.0, "optB88-vdW": 873.0}, {"member": "[Cu(iPr-amd)]2", "note": "No temperature can be given in rev-vdW-DF2, r²SCAN+rVV10, optB88-vdW and RPBE. As the precursor lands, a ligand already lets go of much of its hold on the metal, so its binding includes that, and its first barriers aren't those of the whole molecule. Whether a search finds such a form is partly chance, and can make similar precursors' binding differ by over 2 eV. The precursor's carbon has no sink in the model's main runs, so any that stays shuts the face, and limits the growth by assumption. A lack of deposition by the precursor alone, or a window's upper end, is therefore no sign that it's stable. In the other limit, if its carbon can also become graphite with no barrier, which may be too easy, the precursor alone still stops up to 650 °C in rev-vdW-DF2. Other residues, or fragments that don't reach bare C, can still shut the face, so that is no sign of stability either. Near or below the simulated amounts of Cu* and N*, DFT's layers rebuild the face or react, so their saturation is unsure, and a real face may go on reacting."}, {"member": "[CuCl]3", "note": "None up to 923 K in RPBE. For this halide the functionals may err downhill. rev-vdW-DF2's enthalpy of 1/4 [CuCl]4(g) → Cu(s) + 1/2 Cl2(g) at 25 °C is 0.72 eV, 28% under ωB97M-V's 1.00 (which uses the metal's measured sublimation), and optB88-vdW's is near it. So their growth, above all by the precursor alone, may be false or begin too cold. Any metal from the precursor by itself grows at this compound face's rates, though it would soon cover the face, so such growth may be false. In rev-vdW-DF2 CuCl's dose is over 10,000 times its vapour pressure at 50 °C, so it would probably just condense there. The model doesn't let it, so any growth there may be false. Near or below the simulated amounts of Cu* and Cl*, DFT's layers rebuild the face or react, so their saturation is unsure, and a real face may go on reacting.", "rev-vdW-DF2": 748.0, "r²SCAN+rVV10": 798.0, "optB88-vdW": 798.0}, {"member": "[CuI]3", "note": "For this halide the functionals may err downhill. rev-vdW-DF2's enthalpy of 1/4 [CuI]4(g) → Cu(s) + 1/2 I2(g) at 25 °C is 0.16 eV, 62% under ωB97M-V's 0.42 (which uses the metal's measured sublimation), and optB88-vdW's is near it. So their growth, above all by the precursor alone, may be false or begin too cold. Any metal from the precursor by itself grows at this compound face's rates, though it would soon cover the face, so such growth may be false. In rev-vdW-DF2 CuI's dose is over 10,000 times its vapour pressure at 50 to 175 °C, so it would probably just condense there. The model doesn't let it, so any growth there may be false. Near or below the simulated amounts of Cu* and I*, DFT's layers rebuild the face or react, so their saturation is unsure, and a real face may go on reacting.", "rev-vdW-DF2": 398.0, "r²SCAN+rVV10": 498.0, "optB88-vdW": 398.0, "RPBE": 498.0}], "agreement": {"margin": 25.0, "all methods but RPBE": {"on_each_member's_sign": {"agree": 3, "disagree": 0}, "on_each_pair's_order": {"agree": 3, "disagree": 0}}, "all methods": {"on_each_member's_sign": {"agree": 3, "disagree": 0}, "on_each_pair's_order": {"agree": 3, "disagree": 0}}, "r²SCAN+rVV10 against rev-vdW-DF2": {"on_each_member's_sign": {"agree": 3, "disagree": 0}, "on_each_pair's_order": {"agree": 3, "disagree": 0}, "mean_difference": 75.0, "mean_absolute_difference_as_percent_of_the_mean_size": 11.3, "mean_absolute_difference_in_changes_between_members_as_percent_of_their_mean_size": 11.1}, "optB88-vdW against rev-vdW-DF2": {"on_each_member's_sign": {"agree": 3, "disagree": 0}, "on_each_pair's_order": {"agree": 3, "disagree": 0}, "mean_difference": 25.0, "mean_absolute_difference_as_percent_of_the_mean_size": 3.8, "mean_absolute_difference_in_changes_between_members_as_percent_of_their_mean_size": 11.1}}}, {"quantity": "the lowest temperature at which one dose of the precursor by itself leaves a C atom a nm² in broken ligands, in K", "methods_and_checks": ["Our own mean-field simulations of thermal ALD on one face of the film, every 25 °C from 50 to 650 °C, with rate constants from plane-wave DFT: rev-vdW-DF2's structures and vibrations, and each functional's single points. Doses are 10 Pa of the precursor for 2 s and 100 Pa of each co-reactant for 10 s. optB88-vdW is close kin to rev-vdW-DF2, and RPBE has no dispersion, which can give a molecule a false barrier to landing. The model has only the film's own surface and buries free carbon only where a quantity says so, so it can miss the decomposition that ends a real window. It assumes that by-products never return, so that an uphill cycle can run, that a dose of Si or B limits itself, and that just one layer of a compound film can react in a cycle, and mixes freely. It also assumes that H and a co-reactant's own species don't crowd the precursor's, though in DFT's layers they do. Many windows rest on that, so a note gives rev-vdW-DF2's value with shared crowding where it differs. Each cycle has its own list of steps, whose choice can change a carbon-bearing precursor's growth hundreds of times, and decide whether there is any. A full layer can jam, since a step's products need their whole size in it, which can give a false lack of growth. Growth can be very sensitive to those sizes: making one residue 7% smaller cut one cycle's a hundredfold, and giving fragments that differ only in H their own sizes, in place of one, moved some onsets by over 200 K, in several functionals alike. Growth counts as the film's where it's near its composition, the precursor doesn't go on depositing with its residues, and no one foreign solid stays favoured, with over one atom a nm² of its foreign elements on the face, through all the doses (in unlimited growth, the precursor's) of the last cycle, or of most of the last ones where they swing. One usually is after some dose, so a real film may be impure. Growth doesn't count as self-limited where a longer dose of the precursor, or of a co-reactant with Al or Zn, was found to raise the deposit steeply, to several layers. All four functionals put every checked deposition from a halide, a carbonyl or RuO4 too far uphill, by about half of its enthalpy's mean size, so a lack of growth, or etching, may be false even where they agree. This model missed our pass mark against published processes (70% of each outcome right, and temperatures within 50 K, better than guessing their median and 75% in order). So did an earlier version, whose cases guided its changes. It ran at its own doses, on flat faces, and is fitted to no case, but wasn't built blind to any. Growth counted, self-limited or not, at any temperature that the paper tried, unless one foreign solid stayed favoured. The figures are rev-vdW-DF2's. Its new cases are too few for a pass. Of 6 processes that grew the metal, it grew it in 3, but all of those are just old cases with one more dose. In 6 that grew an oxide or a nitride, it grew no metal, but nothing else either. For 7 precursors, its temperatures of decomposition were a mean 219 K from the published ones (42% of the absolute temperature; +162 K with its sign), or 120 K (23%; +40 K) if their carbon can become graphite, against 85 K for guessing their median. Many of the published ones are only upper bounds, and one is disputed. On the old cases, which are no test of the changes, it grew the metal in 19 of the 24 that did (RPBE in 4, and rev-vdW-DF2 in 2 if every adsorbate crowds every other), and wrongly in 3 of the 11 that didn't. It was off by 78 K (16%; +58 K) in 18 lowest reported temperatures of growth, against 47 K for guessing, and by 267 K (50%; +255 K) in 8 of decomposition, or 126 K (24%; +37 K) with graphite, against 86 K. Temperatures outside 50 to 650 °C count as those ends, and without graphite 9 of the 15 precursors didn't decompose below 650 °C. Most of the processes that grew the metal burn the ligands of Ru, Rh or Ir, and none confirms the model's growth from a chloride, or of a silicide or an aluminide. The model also missed our pass mark on published processes for Co, Cu, Ni, Pt, W and four nitrides, with no silicide or aluminide among them. They were listed beforehand, but the model was then changed after runs on closely related cycles, and a few weren't calculated. In rev-vdW-DF2 it grew the metal in 13 of 15 that did (7 if every adsorbate crowds every other, and 4 in RPBE), though two of those were only a Cu precursor's own decomposition. The count stayed at 13 until more of nitrogen's steps were added, which made it 14, but that came after these results had been seen, so the gain is no test. It grew the metal in just 2 of 12 more that had been set aside as poorer tests. It grew a conducting nitride in 2 of 10 that did, and only from 450 °C. Of 28 that gave an oxide, another nitride or nothing, it wrongly grew the conductor in 11 (4 with that crowding), and nothing in 14. With O₂ or O₃ as the only co-reactant, all 12 processes of Co, Cu, Ni and W really gave oxides, but it gave the metal in 7. It was off by a mean 122 K (23% of the absolute temperature; +89 K with its sign) in 11 lowest reported temperatures of growth, most of all on the nitrides, against 79 K for guessing their median. In 11 temperatures of decomposition, many only bounds and none on Cu or Ni, it was off by 264 K (51%; +264 K), or 135 K (26%; +84 K) with graphite, against 66 K. Those figures count as 650 °C the 2 that didn't grow below that, and the 7 that didn't decompose (1 with graphite)."], "members": [{"member": "Cu(P(CH3)3)(acac)", "note": "Perhaps lower in rev-vdW-DF2, r²SCAN+rVV10, optB88-vdW and RPBE. As the precursor lands, a ligand already lets go of much of its hold on the metal, so its binding includes that, and its first barriers aren't those of the whole molecule. Whether a search finds such a form is partly chance, and can make similar precursors' binding differ by over 2 eV. The precursor's carbon has no sink in the model's main runs, so any that stays shuts the face, and limits the growth by assumption. A lack of deposition by the precursor alone, or a window's upper end, is therefore no sign that it's stable. In the other limit, if its carbon can also become graphite with no barrier, which may be too easy, the precursor alone still stops up to 650 °C in rev-vdW-DF2. Other residues, or fragments that don't reach bare C, can still shut the face, so that is no sign of stability either. Near or below the simulated amounts of Cu* and O*, DFT's layers rebuild the face or react, so their saturation is unsure, and a real face may go on reacting.", "rev-vdW-DF2": 323.0, "r²SCAN+rVV10": 323.0, "optB88-vdW": 323.0, "RPBE": 323.0}, {"member": "Cu(P(CH3)3)Cp", "note": "As the precursor lands, a ligand already lets go of much of its hold on the metal, so its binding includes that, and its first barriers aren't those of the whole molecule. Whether a search finds such a form is partly chance, and can make similar precursors' binding differ by over 2 eV. The precursor's carbon has no sink in the model's main runs, so any that stays shuts the face, and limits the growth by assumption. A lack of deposition by the precursor alone, or a window's upper end, is therefore no sign that it's stable. In the other limit, if its carbon can also become graphite with no barrier, which may be too easy, the precursor alone first goes on depositing at 325 °C in rev-vdW-DF2. Only bare C atoms and chains become graphite, so any other fragments can jam the face, and delay that by over 100 K. Near or below the simulated amounts of Cu*, DFT's layers rebuild the face or react, so their saturation is unsure, and a real face may go on reacting.", "rev-vdW-DF2": 448.0, "r²SCAN+rVV10": 398.0, "optB88-vdW": 448.0, "RPBE": 523.0}, {"member": "Cu(acac)2", "note": "Perhaps lower in rev-vdW-DF2, r²SCAN+rVV10, optB88-vdW and RPBE. As the precursor lands, a ligand already lets go of much of its hold on the metal, so its binding includes that, and its first barriers aren't those of the whole molecule. Whether a search finds such a form is partly chance, and can make similar precursors' binding differ by over 2 eV. The precursor's carbon has no sink in the model's main runs, so any that stays shuts the face, and limits the growth by assumption. A lack of deposition by the precursor alone, or a window's upper end, is therefore no sign that it's stable. In the other limit, if its carbon can also become graphite with no barrier, which may be too easy, the precursor alone still stops up to 650 °C in rev-vdW-DF2. Other residues, or fragments that don't reach bare C, can still shut the face, so that is no sign of stability either. Near or below the simulated amounts of Cu* and O*, DFT's layers rebuild the face or react, so their saturation is unsure, and a real face may go on reacting.", "rev-vdW-DF2": 323.0, "r²SCAN+rVV10": 323.0, "optB88-vdW": 323.0, "RPBE": 323.0}, {"member": "Cu(dmap)2", "note": "Perhaps lower in RPBE. With shared crowding, 398 K. As the precursor lands, a ligand already lets go of much of its hold on the metal, so its binding includes that, and its first barriers aren't those of the whole molecule. Whether a search finds such a form is partly chance, and can make similar precursors' binding differ by over 2 eV. The precursor's carbon has no sink in the model's main runs, so any that stays shuts the face, and limits the growth by assumption. A lack of deposition by the precursor alone, or a window's upper end, is therefore no sign that it's stable. In the other limit, if its carbon can also become graphite with no barrier, which may be too easy, the precursor alone still stops up to 650 °C in rev-vdW-DF2. Other residues, or fragments that don't reach bare C, can still shut the face, so that is no sign of stability either. Near or below the simulated amounts of Cu*, dmap* and O*, DFT's layers rebuild the face or react, so their saturation is unsure, and a real face may go on reacting.", "rev-vdW-DF2": 423.0, "r²SCAN+rVV10": 423.0, "optB88-vdW": 448.0, "RPBE": 323.0}, {"member": "Cu(hfac)(cod)", "note": "Perhaps lower in rev-vdW-DF2, r²SCAN+rVV10, optB88-vdW and RPBE. As the precursor lands, a ligand already lets go of much of its hold on the metal, so its binding includes that, and its first barriers aren't those of the whole molecule. Whether a search finds such a form is partly chance, and can make similar precursors' binding differ by over 2 eV. The precursor's carbon has no sink in the model's main runs, so any that stays shuts the face, and limits the growth by assumption. A lack of deposition by the precursor alone, or a window's upper end, is therefore no sign that it's stable. In the other limit, if its carbon can also become graphite with no barrier, which may be too easy, the precursor alone still stops up to 650 °C in rev-vdW-DF2. Other residues, or fragments that don't reach bare C, can still shut the face, so that is no sign of stability either. Near or below the simulated amounts of Cu* and F*, DFT's layers rebuild the face or react, so their saturation is unsure, and a real face may go on reacting.", "rev-vdW-DF2": 323.0, "r²SCAN+rVV10": 323.0, "optB88-vdW": 323.0, "RPBE": 323.0}, {"member": "Cu(hfac)(vtms)", "note": "Perhaps lower in rev-vdW-DF2, r²SCAN+rVV10, optB88-vdW and RPBE. The precursor's carbon has no sink in the model's main runs, so any that stays shuts the face, and limits the growth by assumption. A lack of deposition by the precursor alone, or a window's upper end, is therefore no sign that it's stable. In the other limit, if its carbon can also become graphite with no barrier, which may be too easy, the precursor alone still stops up to 650 °C in rev-vdW-DF2. Other residues, or fragments that don't reach bare C, can still shut the face, so that is no sign of stability either. Near or below the simulated amounts of Cu* and F*, DFT's layers rebuild the face or react, so their saturation is unsure, and a real face may go on reacting.", "rev-vdW-DF2": 323.0, "r²SCAN+rVV10": 323.0, "optB88-vdW": 323.0, "RPBE": 323.0}, {"member": "Cu(hfac)2", "note": "Perhaps lower in rev-vdW-DF2, r²SCAN+rVV10, optB88-vdW and RPBE. As the precursor lands, a ligand already lets go of much of its hold on the metal, so its binding includes that, and its first barriers aren't those of the whole molecule. Whether a search finds such a form is partly chance, and can make similar precursors' binding differ by over 2 eV. The precursor's carbon has no sink in the model's main runs, so any that stays shuts the face, and limits the growth by assumption. A lack of deposition by the precursor alone, or a window's upper end, is therefore no sign that it's stable. In the other limit, if its carbon can also become graphite with no barrier, which may be too easy, the precursor alone still stops up to 650 °C in rev-vdW-DF2. Other residues, or fragments that don't reach bare C, can still shut the face, so that is no sign of stability either. Near or below the simulated amounts of Cu*, F* and O*, DFT's layers rebuild the face or react, so their saturation is unsure, and a real face may go on reacting.", "rev-vdW-DF2": 323.0, "r²SCAN+rVV10": 323.0, "optB88-vdW": 323.0, "RPBE": 323.0}, {"member": "[Cu(Me-amd)]2", "note": "Perhaps lower in rev-vdW-DF2, r²SCAN+rVV10, optB88-vdW and RPBE. Any metal from the precursor by itself grows at this compound face's rates, though it would soon cover the face, so such growth may be false. As the precursor lands, a ligand already lets go of much of its hold on the metal, so its binding includes that, and its first barriers aren't those of the whole molecule. Whether a search finds such a form is partly chance, and can make similar precursors' binding differ by over 2 eV. The precursor's carbon has no sink in the model's main runs, so any that stays shuts the face, and limits the growth by assumption. A lack of deposition by the precursor alone, or a window's upper end, is therefore no sign that it's stable. In the other limit, if its carbon can also become graphite with no barrier, which may be too easy, the precursor alone first goes on depositing at 625 °C in rev-vdW-DF2. Only bare C atoms and chains become graphite, so any other fragments can jam the face, and delay that by over 100 K. Near or below the simulated amounts of Cu* and N*, DFT's layers rebuild the face or react, so their saturation is unsure, and a real face may go on reacting.", "rev-vdW-DF2": 323.0, "r²SCAN+rVV10": 323.0, "optB88-vdW": 323.0, "RPBE": 323.0}, {"member": "[Cu(iPr-amd)]2", "note": "Perhaps lower in rev-vdW-DF2, r²SCAN+rVV10, optB88-vdW and RPBE. As the precursor lands, a ligand already lets go of much of its hold on the metal, so its binding includes that, and its first barriers aren't those of the whole molecule. Whether a search finds such a form is partly chance, and can make similar precursors' binding differ by over 2 eV. The precursor's carbon has no sink in the model's main runs, so any that stays shuts the face, and limits the growth by assumption. A lack of deposition by the precursor alone, or a window's upper end, is therefore no sign that it's stable. In the other limit, if its carbon can also become graphite with no barrier, which may be too easy, the precursor alone still stops up to 650 °C in rev-vdW-DF2. Other residues, or fragments that don't reach bare C, can still shut the face, so that is no sign of stability either. Near or below the simulated amounts of Cu* and N*, DFT's layers rebuild the face or react, so their saturation is unsure, and a real face may go on reacting.", "rev-vdW-DF2": 323.0, "r²SCAN+rVV10": 323.0, "optB88-vdW": 323.0, "RPBE": 323.0}], "agreement": {"margin": 25.0, "all methods but RPBE": {"on_each_member's_sign": {"agree": 9, "disagree": 0}, "on_each_pair's_order": {"agree": 14, "disagree": 0, "too_close_to_tell": 22}}, "all methods": {"on_each_member's_sign": {"agree": 9, "disagree": 0}, "on_each_pair's_order": {"agree": 7, "disagree": 0, "too_close_to_tell": 29}}, "r²SCAN+rVV10 against rev-vdW-DF2": {"on_each_member's_sign": {"agree": 9, "disagree": 0}, "on_each_pair's_order": {"agree": 14, "disagree": 0, "too_close_to_tell": 22}, "mean_difference": -5.56, "mean_absolute_difference_as_percent_of_the_mean_size": 1.6, "mean_absolute_difference_in_changes_between_members_as_percent_of_their_mean_size": 25.0}, "optB88-vdW against rev-vdW-DF2": {"on_each_member's_sign": {"agree": 9, "disagree": 0}, "on_each_pair's_order": {"agree": 14, "disagree": 0, "too_close_to_tell": 22}, "mean_difference": 2.78, "mean_absolute_difference_as_percent_of_the_mean_size": 0.8, "mean_absolute_difference_in_changes_between_members_as_percent_of_their_mean_size": 12.5}, "RPBE against rev-vdW-DF2": {"on_each_member's_sign": {"agree": 9, "disagree": 0}, "on_each_pair's_order": {"agree": 7, "disagree": 0, "too_close_to_tell": 29}, "mean_difference": -2.78, "mean_absolute_difference_as_percent_of_the_mean_size": 5.6, "mean_absolute_difference_in_changes_between_members_as_percent_of_their_mean_size": 87.5}}}, {"quantity": "the lowest temperature at which the precursor by itself goes on depositing if its carbon can also become graphite with no barrier, in K", "methods_and_checks": ["Our own mean-field simulations of thermal ALD on one face of the film, every 25 °C from 50 to 650 °C, with rate constants from plane-wave DFT: rev-vdW-DF2's structures and vibrations, and each functional's single points. Doses are 10 Pa of the precursor for 2 s and 100 Pa of each co-reactant for 10 s. optB88-vdW is close kin to rev-vdW-DF2, and RPBE has no dispersion, which can give a molecule a false barrier to landing. The model has only the film's own surface and buries free carbon only where a quantity says so, so it can miss the decomposition that ends a real window. It assumes that by-products never return, so that an uphill cycle can run, that a dose of Si or B limits itself, and that just one layer of a compound film can react in a cycle, and mixes freely. It also assumes that H and a co-reactant's own species don't crowd the precursor's, though in DFT's layers they do. Many windows rest on that, so a note gives rev-vdW-DF2's value with shared crowding where it differs. Each cycle has its own list of steps, whose choice can change a carbon-bearing precursor's growth hundreds of times, and decide whether there is any. A full layer can jam, since a step's products need their whole size in it, which can give a false lack of growth. Growth can be very sensitive to those sizes: making one residue 7% smaller cut one cycle's a hundredfold, and giving fragments that differ only in H their own sizes, in place of one, moved some onsets by over 200 K, in several functionals alike. Growth counts as the film's where it's near its composition, the precursor doesn't go on depositing with its residues, and no one foreign solid stays favoured, with over one atom a nm² of its foreign elements on the face, through all the doses (in unlimited growth, the precursor's) of the last cycle, or of most of the last ones where they swing. One usually is after some dose, so a real film may be impure. Growth doesn't count as self-limited where a longer dose of the precursor, or of a co-reactant with Al or Zn, was found to raise the deposit steeply, to several layers. All four functionals put every checked deposition from a halide, a carbonyl or RuO4 too far uphill, by about half of its enthalpy's mean size, so a lack of growth, or etching, may be false even where they agree. This model missed our pass mark against published processes (70% of each outcome right, and temperatures within 50 K, better than guessing their median and 75% in order). So did an earlier version, whose cases guided its changes. It ran at its own doses, on flat faces, and is fitted to no case, but wasn't built blind to any. Growth counted, self-limited or not, at any temperature that the paper tried, unless one foreign solid stayed favoured. The figures are rev-vdW-DF2's. Its new cases are too few for a pass. Of 6 processes that grew the metal, it grew it in 3, but all of those are just old cases with one more dose. In 6 that grew an oxide or a nitride, it grew no metal, but nothing else either. For 7 precursors, its temperatures of decomposition were a mean 219 K from the published ones (42% of the absolute temperature; +162 K with its sign), or 120 K (23%; +40 K) if their carbon can become graphite, against 85 K for guessing their median. Many of the published ones are only upper bounds, and one is disputed. On the old cases, which are no test of the changes, it grew the metal in 19 of the 24 that did (RPBE in 4, and rev-vdW-DF2 in 2 if every adsorbate crowds every other), and wrongly in 3 of the 11 that didn't. It was off by 78 K (16%; +58 K) in 18 lowest reported temperatures of growth, against 47 K for guessing, and by 267 K (50%; +255 K) in 8 of decomposition, or 126 K (24%; +37 K) with graphite, against 86 K. Temperatures outside 50 to 650 °C count as those ends, and without graphite 9 of the 15 precursors didn't decompose below 650 °C. Most of the processes that grew the metal burn the ligands of Ru, Rh or Ir, and none confirms the model's growth from a chloride, or of a silicide or an aluminide. The model also missed our pass mark on published processes for Co, Cu, Ni, Pt, W and four nitrides, with no silicide or aluminide among them. They were listed beforehand, but the model was then changed after runs on closely related cycles, and a few weren't calculated. In rev-vdW-DF2 it grew the metal in 13 of 15 that did (7 if every adsorbate crowds every other, and 4 in RPBE), though two of those were only a Cu precursor's own decomposition. The count stayed at 13 until more of nitrogen's steps were added, which made it 14, but that came after these results had been seen, so the gain is no test. It grew the metal in just 2 of 12 more that had been set aside as poorer tests. It grew a conducting nitride in 2 of 10 that did, and only from 450 °C. Of 28 that gave an oxide, another nitride or nothing, it wrongly grew the conductor in 11 (4 with that crowding), and nothing in 14. With O₂ or O₃ as the only co-reactant, all 12 processes of Co, Cu, Ni and W really gave oxides, but it gave the metal in 7. It was off by a mean 122 K (23% of the absolute temperature; +89 K with its sign) in 11 lowest reported temperatures of growth, most of all on the nitrides, against 79 K for guessing their median. In 11 temperatures of decomposition, many only bounds and none on Cu or Ni, it was off by 264 K (51%; +264 K), or 135 K (26%; +84 K) with graphite, against 66 K. Those figures count as 650 °C the 2 that didn't grow below that, and the 7 that didn't decompose (1 with graphite)."], "members": [{"member": "Cu(P(CH3)3)(acac)", "note": "No temperature can be given in rev-vdW-DF2, r²SCAN+rVV10, optB88-vdW and RPBE. As the precursor lands, a ligand already lets go of much of its hold on the metal, so its binding includes that, and its first barriers aren't those of the whole molecule. Whether a search finds such a form is partly chance, and can make similar precursors' binding differ by over 2 eV. The precursor's carbon has no sink in the model's main runs, so any that stays shuts the face, and limits the growth by assumption. A lack of deposition by the precursor alone, or a window's upper end, is therefore no sign that it's stable. In the other limit, if its carbon can also become graphite with no barrier, which may be too easy, the precursor alone still stops up to 650 °C in rev-vdW-DF2. Other residues, or fragments that don't reach bare C, can still shut the face, so that is no sign of stability either. Near or below the simulated amounts of Cu* and O*, DFT's layers rebuild the face or react, so their saturation is unsure, and a real face may go on reacting."}, {"member": "Cu(P(CH3)3)Cp", "note": "With shared crowding, 573 K. As the precursor lands, a ligand already lets go of much of its hold on the metal, so its binding includes that, and its first barriers aren't those of the whole molecule. Whether a search finds such a form is partly chance, and can make similar precursors' binding differ by over 2 eV. The precursor's carbon has no sink in the model's main runs, so any that stays shuts the face, and limits the growth by assumption. A lack of deposition by the precursor alone, or a window's upper end, is therefore no sign that it's stable. In the other limit, if its carbon can also become graphite with no barrier, which may be too easy, the precursor alone first goes on depositing at 325 °C in rev-vdW-DF2. Only bare C atoms and chains become graphite, so any other fragments can jam the face, and delay that by over 100 K. Near or below the simulated amounts of Cu*, DFT's layers rebuild the face or react, so their saturation is unsure, and a real face may go on reacting.", "rev-vdW-DF2": 598.0, "r²SCAN+rVV10": 623.0, "optB88-vdW": 598.0, "RPBE": 673.0}, {"member": "Cu(acac)2", "note": "No temperature can be given in rev-vdW-DF2, r²SCAN+rVV10, optB88-vdW and RPBE. As the precursor lands, a ligand already lets go of much of its hold on the metal, so its binding includes that, and its first barriers aren't those of the whole molecule. Whether a search finds such a form is partly chance, and can make similar precursors' binding differ by over 2 eV. The precursor's carbon has no sink in the model's main runs, so any that stays shuts the face, and limits the growth by assumption. A lack of deposition by the precursor alone, or a window's upper end, is therefore no sign that it's stable. In the other limit, if its carbon can also become graphite with no barrier, which may be too easy, the precursor alone still stops up to 650 °C in rev-vdW-DF2. Other residues, or fragments that don't reach bare C, can still shut the face, so that is no sign of stability either. Near or below the simulated amounts of Cu* and O*, DFT's layers rebuild the face or react, so their saturation is unsure, and a real face may go on reacting."}, {"member": "Cu(dmap)2", "note": "No temperature can be given in rev-vdW-DF2, r²SCAN+rVV10, optB88-vdW and RPBE. As the precursor lands, a ligand already lets go of much of its hold on the metal, so its binding includes that, and its first barriers aren't those of the whole molecule. Whether a search finds such a form is partly chance, and can make similar precursors' binding differ by over 2 eV. The precursor's carbon has no sink in the model's main runs, so any that stays shuts the face, and limits the growth by assumption. A lack of deposition by the precursor alone, or a window's upper end, is therefore no sign that it's stable. In the other limit, if its carbon can also become graphite with no barrier, which may be too easy, the precursor alone still stops up to 650 °C in rev-vdW-DF2. Other residues, or fragments that don't reach bare C, can still shut the face, so that is no sign of stability either. Near or below the simulated amounts of Cu*, dmap* and O*, DFT's layers rebuild the face or react, so their saturation is unsure, and a real face may go on reacting."}, {"member": "Cu(hfac)(cod)", "note": "No temperature can be given in rev-vdW-DF2, r²SCAN+rVV10, optB88-vdW and RPBE. As the precursor lands, a ligand already lets go of much of its hold on the metal, so its binding includes that, and its first barriers aren't those of the whole molecule. Whether a search finds such a form is partly chance, and can make similar precursors' binding differ by over 2 eV. The precursor's carbon has no sink in the model's main runs, so any that stays shuts the face, and limits the growth by assumption. A lack of deposition by the precursor alone, or a window's upper end, is therefore no sign that it's stable. In the other limit, if its carbon can also become graphite with no barrier, which may be too easy, the precursor alone still stops up to 650 °C in rev-vdW-DF2. Other residues, or fragments that don't reach bare C, can still shut the face, so that is no sign of stability either. Near or below the simulated amounts of Cu* and F*, DFT's layers rebuild the face or react, so their saturation is unsure, and a real face may go on reacting."}, {"member": "Cu(hfac)(vtms)", "note": "No temperature can be given in rev-vdW-DF2, r²SCAN+rVV10, optB88-vdW and RPBE. The precursor's carbon has no sink in the model's main runs, so any that stays shuts the face, and limits the growth by assumption. A lack of deposition by the precursor alone, or a window's upper end, is therefore no sign that it's stable. In the other limit, if its carbon can also become graphite with no barrier, which may be too easy, the precursor alone still stops up to 650 °C in rev-vdW-DF2. Other residues, or fragments that don't reach bare C, can still shut the face, so that is no sign of stability either. Near or below the simulated amounts of Cu* and F*, DFT's layers rebuild the face or react, so their saturation is unsure, and a real face may go on reacting."}, {"member": "Cu(hfac)2", "note": "No temperature can be given in rev-vdW-DF2, r²SCAN+rVV10, optB88-vdW and RPBE. As the precursor lands, a ligand already lets go of much of its hold on the metal, so its binding includes that, and its first barriers aren't those of the whole molecule. Whether a search finds such a form is partly chance, and can make similar precursors' binding differ by over 2 eV. The precursor's carbon has no sink in the model's main runs, so any that stays shuts the face, and limits the growth by assumption. A lack of deposition by the precursor alone, or a window's upper end, is therefore no sign that it's stable. In the other limit, if its carbon can also become graphite with no barrier, which may be too easy, the precursor alone still stops up to 650 °C in rev-vdW-DF2. Other residues, or fragments that don't reach bare C, can still shut the face, so that is no sign of stability either. Near or below the simulated amounts of Cu*, F* and O*, DFT's layers rebuild the face or react, so their saturation is unsure, and a real face may go on reacting."}, {"member": "[Cu(Me-amd)]2", "note": "No temperature can be given in r²SCAN+rVV10, optB88-vdW and RPBE. With shared crowding, none. Any metal from the precursor by itself grows at this compound face's rates, though it would soon cover the face, so such growth may be false. As the precursor lands, a ligand already lets go of much of its hold on the metal, so its binding includes that, and its first barriers aren't those of the whole molecule. Whether a search finds such a form is partly chance, and can make similar precursors' binding differ by over 2 eV. The precursor's carbon has no sink in the model's main runs, so any that stays shuts the face, and limits the growth by assumption. A lack of deposition by the precursor alone, or a window's upper end, is therefore no sign that it's stable. In the other limit, if its carbon can also become graphite with no barrier, which may be too easy, the precursor alone first goes on depositing at 625 °C in rev-vdW-DF2. Only bare C atoms and chains become graphite, so any other fragments can jam the face, and delay that by over 100 K. Near or below the simulated amounts of Cu* and N*, DFT's layers rebuild the face or react, so their saturation is unsure, and a real face may go on reacting.", "rev-vdW-DF2": 898.0}, {"member": "[Cu(iPr-amd)]2", "note": "No temperature can be given in rev-vdW-DF2, r²SCAN+rVV10, optB88-vdW and RPBE. As the precursor lands, a ligand already lets go of much of its hold on the metal, so its binding includes that, and its first barriers aren't those of the whole molecule. Whether a search finds such a form is partly chance, and can make similar precursors' binding differ by over 2 eV. The precursor's carbon has no sink in the model's main runs, so any that stays shuts the face, and limits the growth by assumption. A lack of deposition by the precursor alone, or a window's upper end, is therefore no sign that it's stable. In the other limit, if its carbon can also become graphite with no barrier, which may be too easy, the precursor alone still stops up to 650 °C in rev-vdW-DF2. Other residues, or fragments that don't reach bare C, can still shut the face, so that is no sign of stability either. Near or below the simulated amounts of Cu* and N*, DFT's layers rebuild the face or react, so their saturation is unsure, and a real face may go on reacting."}]}, {"quantity": "the width of the film's window of self-limited growth up to 400 °C, in K (25 for each temperature in it)", "methods_and_checks": ["Our own mean-field simulations of thermal ALD on one face of the film, every 25 °C from 50 to 650 °C, with rate constants from plane-wave DFT: rev-vdW-DF2's structures and vibrations, and each functional's single points. Doses are 10 Pa of the precursor for 2 s and 100 Pa of each co-reactant for 10 s. optB88-vdW is close kin to rev-vdW-DF2, and RPBE has no dispersion, which can give a molecule a false barrier to landing. The model has only the film's own surface and buries free carbon only where a quantity says so, so it can miss the decomposition that ends a real window. It assumes that by-products never return, so that an uphill cycle can run, that a dose of Si or B limits itself, and that just one layer of a compound film can react in a cycle, and mixes freely. It also assumes that H and a co-reactant's own species don't crowd the precursor's, though in DFT's layers they do. Many windows rest on that, so a note gives rev-vdW-DF2's value with shared crowding where it differs. Each cycle has its own list of steps, whose choice can change a carbon-bearing precursor's growth hundreds of times, and decide whether there is any. A full layer can jam, since a step's products need their whole size in it, which can give a false lack of growth. Growth can be very sensitive to those sizes: making one residue 7% smaller cut one cycle's a hundredfold, and giving fragments that differ only in H their own sizes, in place of one, moved some onsets by over 200 K, in several functionals alike. Growth counts as the film's where it's near its composition, the precursor doesn't go on depositing with its residues, and no one foreign solid stays favoured, with over one atom a nm² of its foreign elements on the face, through all the doses (in unlimited growth, the precursor's) of the last cycle, or of most of the last ones where they swing. One usually is after some dose, so a real film may be impure. Growth doesn't count as self-limited where a longer dose of the precursor, or of a co-reactant with Al or Zn, was found to raise the deposit steeply, to several layers. All four functionals put every checked deposition from a halide, a carbonyl or RuO4 too far uphill, by about half of its enthalpy's mean size, so a lack of growth, or etching, may be false even where they agree. This model missed our pass mark against published processes (70% of each outcome right, and temperatures within 50 K, better than guessing their median and 75% in order). So did an earlier version, whose cases guided its changes. It ran at its own doses, on flat faces, and is fitted to no case, but wasn't built blind to any. Growth counted, self-limited or not, at any temperature that the paper tried, unless one foreign solid stayed favoured. The figures are rev-vdW-DF2's. Its new cases are too few for a pass. Of 6 processes that grew the metal, it grew it in 3, but all of those are just old cases with one more dose. In 6 that grew an oxide or a nitride, it grew no metal, but nothing else either. For 7 precursors, its temperatures of decomposition were a mean 219 K from the published ones (42% of the absolute temperature; +162 K with its sign), or 120 K (23%; +40 K) if their carbon can become graphite, against 85 K for guessing their median. Many of the published ones are only upper bounds, and one is disputed. On the old cases, which are no test of the changes, it grew the metal in 19 of the 24 that did (RPBE in 4, and rev-vdW-DF2 in 2 if every adsorbate crowds every other), and wrongly in 3 of the 11 that didn't. It was off by 78 K (16%; +58 K) in 18 lowest reported temperatures of growth, against 47 K for guessing, and by 267 K (50%; +255 K) in 8 of decomposition, or 126 K (24%; +37 K) with graphite, against 86 K. Temperatures outside 50 to 650 °C count as those ends, and without graphite 9 of the 15 precursors didn't decompose below 650 °C. Most of the processes that grew the metal burn the ligands of Ru, Rh or Ir, and none confirms the model's growth from a chloride, or of a silicide or an aluminide. The model also missed our pass mark on published processes for Co, Cu, Ni, Pt, W and four nitrides, with no silicide or aluminide among them. They were listed beforehand, but the model was then changed after runs on closely related cycles, and a few weren't calculated. In rev-vdW-DF2 it grew the metal in 13 of 15 that did (7 if every adsorbate crowds every other, and 4 in RPBE), though two of those were only a Cu precursor's own decomposition. The count stayed at 13 until more of nitrogen's steps were added, which made it 14, but that came after these results had been seen, so the gain is no test. It grew the metal in just 2 of 12 more that had been set aside as poorer tests. It grew a conducting nitride in 2 of 10 that did, and only from 450 °C. Of 28 that gave an oxide, another nitride or nothing, it wrongly grew the conductor in 11 (4 with that crowding), and nothing in 14. With O₂ or O₃ as the only co-reactant, all 12 processes of Co, Cu, Ni and W really gave oxides, but it gave the metal in 7. It was off by a mean 122 K (23% of the absolute temperature; +89 K with its sign) in 11 lowest reported temperatures of growth, most of all on the nitrides, against 79 K for guessing their median. In 11 temperatures of decomposition, many only bounds and none on Cu or Ni, it was off by 264 K (51%; +264 K), or 135 K (26%; +84 K) with graphite, against 66 K. Those figures count as 650 °C the 2 that didn't grow below that, and the 7 that didn't decompose (1 with graphite)."], "members": [{"member": "Cu(P(CH3)3)(acac)", "note": "As the precursor lands, a ligand already lets go of much of its hold on the metal, so its binding includes that, and its first barriers aren't those of the whole molecule. Whether a search finds such a form is partly chance, and can make similar precursors' binding differ by over 2 eV. The precursor's carbon has no sink in the model's main runs, so any that stays shuts the face, and limits the growth by assumption. A lack of deposition by the precursor alone, or a window's upper end, is therefore no sign that it's stable. In the other limit, if its carbon can also become graphite with no barrier, which may be too easy, the precursor alone still stops up to 650 °C in rev-vdW-DF2. Other residues, or fragments that don't reach bare C, can still shut the face, so that is no sign of stability either. At 200 °C in optB88-vdW the cycles don't settle, but swing, and their mean is given. Such swings need the model's uniform layer, and may not be real. Near or below the simulated amounts of Cu* and O*, DFT's layers rebuild the face or react, so their saturation is unsure, and a real face may go on reacting.", "rev-vdW-DF2": 0.0, "r²SCAN+rVV10": 0.0, "optB88-vdW": 0.0, "RPBE": 0.0}, {"member": "Cu(P(CH3)3)Cp", "note": "As the precursor lands, a ligand already lets go of much of its hold on the metal, so its binding includes that, and its first barriers aren't those of the whole molecule. Whether a search finds such a form is partly chance, and can make similar precursors' binding differ by over 2 eV. The precursor's carbon has no sink in the model's main runs, so any that stays shuts the face, and limits the growth by assumption. A lack of deposition by the precursor alone, or a window's upper end, is therefore no sign that it's stable. In the other limit, if its carbon can also become graphite with no barrier, which may be too easy, the precursor alone first goes on depositing at 325 °C in rev-vdW-DF2. Only bare C atoms and chains become graphite, so any other fragments can jam the face, and delay that by over 100 K. No calculated solid limits how fast AlHCl2 can leave, so that volatility is assumed. Near or below the simulated amounts of Cu* and Cl*, DFT's layers rebuild the face or react, so their saturation is unsure, and a real face may go on reacting.", "rev-vdW-DF2": 0.0, "r²SCAN+rVV10": 0.0, "optB88-vdW": 0.0, "RPBE": 0.0}, {"member": "Cu(acac)2", "note": "As the precursor lands, a ligand already lets go of much of its hold on the metal, so its binding includes that, and its first barriers aren't those of the whole molecule. Whether a search finds such a form is partly chance, and can make similar precursors' binding differ by over 2 eV. The precursor's carbon has no sink in the model's main runs, so any that stays shuts the face, and limits the growth by assumption. A lack of deposition by the precursor alone, or a window's upper end, is therefore no sign that it's stable. In the other limit, if its carbon can also become graphite with no barrier, which may be too easy, the precursor alone still stops up to 650 °C in rev-vdW-DF2. Other residues, or fragments that don't reach bare C, can still shut the face, so that is no sign of stability either. Near or below the simulated amounts of Cu* and O*, DFT's layers rebuild the face or react, so their saturation is unsure, and a real face may go on reacting.", "rev-vdW-DF2": 0.0, "r²SCAN+rVV10": 0.0, "optB88-vdW": 0.0, "RPBE": 0.0}, {"member": "Cu(dmap)2", "note": "As the precursor lands, a ligand already lets go of much of its hold on the metal, so its binding includes that, and its first barriers aren't those of the whole molecule. Whether a search finds such a form is partly chance, and can make similar precursors' binding differ by over 2 eV. The precursor's carbon has no sink in the model's main runs, so any that stays shuts the face, and limits the growth by assumption. A lack of deposition by the precursor alone, or a window's upper end, is therefore no sign that it's stable. In the other limit, if its carbon can also become graphite with no barrier, which may be too easy, the precursor alone still stops up to 650 °C in rev-vdW-DF2. Other residues, or fragments that don't reach bare C, can still shut the face, so that is no sign of stability either. Near or below the simulated amounts of Cu*, dmap*, Cl* and O*, DFT's layers rebuild the face or react, so their saturation is unsure, and a real face may go on reacting.", "rev-vdW-DF2": 0.0, "r²SCAN+rVV10": 0.0, "optB88-vdW": 0.0, "RPBE": 0.0}, {"member": "Cu(hfac)(cod)", "note": "As the precursor lands, a ligand already lets go of much of its hold on the metal, so its binding includes that, and its first barriers aren't those of the whole molecule. Whether a search finds such a form is partly chance, and can make similar precursors' binding differ by over 2 eV. The precursor's carbon has no sink in the model's main runs, so any that stays shuts the face, and limits the growth by assumption. A lack of deposition by the precursor alone, or a window's upper end, is therefore no sign that it's stable. In the other limit, if its carbon can also become graphite with no barrier, which may be too easy, the precursor alone still stops up to 650 °C in rev-vdW-DF2. Other residues, or fragments that don't reach bare C, can still shut the face, so that is no sign of stability either. Near or below the simulated amounts of Cu* and F*, DFT's layers rebuild the face or react, so their saturation is unsure, and a real face may go on reacting.", "rev-vdW-DF2": 0.0, "r²SCAN+rVV10": 0.0, "optB88-vdW": 0.0, "RPBE": 0.0}, {"member": "Cu(hfac)(vtms)", "note": "The precursor's carbon has no sink in the model's main runs, so any that stays shuts the face, and limits the growth by assumption. A lack of deposition by the precursor alone, or a window's upper end, is therefore no sign that it's stable. In the other limit, if its carbon can also become graphite with no barrier, which may be too easy, the precursor alone still stops up to 650 °C in rev-vdW-DF2. Other residues, or fragments that don't reach bare C, can still shut the face, so that is no sign of stability either. Near or below the simulated amounts of Cu* and F*, DFT's layers rebuild the face or react, so their saturation is unsure, and a real face may go on reacting.", "rev-vdW-DF2": 0.0, "r²SCAN+rVV10": 0.0, "optB88-vdW": 0.0, "RPBE": 0.0}, {"member": "Cu(hfac)2", "note": "As the precursor lands, a ligand already lets go of much of its hold on the metal, so its binding includes that, and its first barriers aren't those of the whole molecule. Whether a search finds such a form is partly chance, and can make similar precursors' binding differ by over 2 eV. The precursor's carbon has no sink in the model's main runs, so any that stays shuts the face, and limits the growth by assumption. A lack of deposition by the precursor alone, or a window's upper end, is therefore no sign that it's stable. In the other limit, if its carbon can also become graphite with no barrier, which may be too easy, the precursor alone still stops up to 650 °C in rev-vdW-DF2. Other residues, or fragments that don't reach bare C, can still shut the face, so that is no sign of stability either. Near or below the simulated amounts of Cu*, F* and O*, DFT's layers rebuild the face or react, so their saturation is unsure, and a real face may go on reacting.", "rev-vdW-DF2": 0.0, "r²SCAN+rVV10": 0.0, "optB88-vdW": 0.0, "RPBE": 0.0}, {"member": "[Cu(Me-amd)]2", "note": "Any metal from the precursor by itself grows at this compound face's rates, though it would soon cover the face, so such growth may be false. As the precursor lands, a ligand already lets go of much of its hold on the metal, so its binding includes that, and its first barriers aren't those of the whole molecule. Whether a search finds such a form is partly chance, and can make similar precursors' binding differ by over 2 eV. The precursor's carbon has no sink in the model's main runs, so any that stays shuts the face, and limits the growth by assumption. A lack of deposition by the precursor alone, or a window's upper end, is therefore no sign that it's stable. In the other limit, if its carbon can also become graphite with no barrier, which may be too easy, the precursor alone first goes on depositing at 625 °C in rev-vdW-DF2. Only bare C atoms and chains become graphite, so any other fragments can jam the face, and delay that by over 100 K. At 175 °C in rev-vdW-DF2; 175 to 200 °C in optB88-vdW the cycles don't settle, but swing, and their mean is given. Such swings need the model's uniform layer, and may not be real. Near or below the simulated amounts of Cu*, Cl* and N*, DFT's layers rebuild the face or react, so their saturation is unsure, and a real face may go on reacting.", "rev-vdW-DF2": 0.0, "r²SCAN+rVV10": 0.0, "optB88-vdW": 0.0, "RPBE": 0.0}, {"member": "[Cu(iPr-amd)]2", "note": "As the precursor lands, a ligand already lets go of much of its hold on the metal, so its binding includes that, and its first barriers aren't those of the whole molecule. Whether a search finds such a form is partly chance, and can make similar precursors' binding differ by over 2 eV. The precursor's carbon has no sink in the model's main runs, so any that stays shuts the face, and limits the growth by assumption. A lack of deposition by the precursor alone, or a window's upper end, is therefore no sign that it's stable. In the other limit, if its carbon can also become graphite with no barrier, which may be too easy, the precursor alone still stops up to 650 °C in rev-vdW-DF2. Other residues, or fragments that don't reach bare C, can still shut the face, so that is no sign of stability either. At 200 °C in RPBE the cycles don't settle, but swing, and their mean is given. Such swings need the model's uniform layer, and may not be real. Near or below the simulated amounts of Cu* and N*, DFT's layers rebuild the face or react, so their saturation is unsure, and a real face may go on reacting.", "rev-vdW-DF2": 0.0, "r²SCAN+rVV10": 0.0, "optB88-vdW": 0.0, "RPBE": 0.0}, {"member": "[CuCl]3", "note": "For this halide the functionals may err downhill. rev-vdW-DF2's enthalpy of 1/4 [CuCl]4(g) → Cu(s) + 1/2 Cl2(g) at 25 °C is 0.72 eV, 28% under ωB97M-V's 1.00 (which uses the metal's measured sublimation), and optB88-vdW's is near it. So their growth, above all by the precursor alone, may be false or begin too cold. Any metal from the precursor by itself grows at this compound face's rates, though it would soon cover the face, so such growth may be false. In rev-vdW-DF2 CuCl's dose is over 10,000 times its vapour pressure at 50 °C, so it would probably just condense there. The model doesn't let it, so any growth there may be false. Near or below the simulated amounts of Cu* and Cl*, DFT's layers rebuild the face or react, so their saturation is unsure, and a real face may go on reacting.", "rev-vdW-DF2": 0.0, "r²SCAN+rVV10": 0.0, "optB88-vdW": 0.0, "RPBE": 0.0}, {"member": "[CuI]3", "note": "For this halide the functionals may err downhill. rev-vdW-DF2's enthalpy of 1/4 [CuI]4(g) → Cu(s) + 1/2 I2(g) at 25 °C is 0.16 eV, 62% under ωB97M-V's 0.42 (which uses the metal's measured sublimation), and optB88-vdW's is near it. So their growth, above all by the precursor alone, may be false or begin too cold. Any metal from the precursor by itself grows at this compound face's rates, though it would soon cover the face, so such growth may be false. In rev-vdW-DF2 CuI's dose is over 10,000 times its vapour pressure at 50 to 175 °C, so it would probably just condense there. The model doesn't let it, so any growth there may be false. Near or below the simulated amounts of Cu*, Cl* and I*, DFT's layers rebuild the face or react, so their saturation is unsure, and a real face may go on reacting.", "rev-vdW-DF2": 0.0, "r²SCAN+rVV10": 0.0, "optB88-vdW": 0.0, "RPBE": 0.0}], "agreement": {"margin": 25.0, "all methods but RPBE": {"on_each_member's_sign": {"agree": 0, "disagree": 0, "too_close_to_tell": 11}, "on_each_pair's_order": {"agree": 0, "disagree": 0, "too_close_to_tell": 55}}, "all methods": {"on_each_member's_sign": {"agree": 0, "disagree": 0, "too_close_to_tell": 11}, "on_each_pair's_order": {"agree": 0, "disagree": 0, "too_close_to_tell": 55}}, "r²SCAN+rVV10 against rev-vdW-DF2": {"on_each_member's_sign": {"agree": 0, "disagree": 0, "too_close_to_tell": 11}, "on_each_pair's_order": {"agree": 0, "disagree": 0, "too_close_to_tell": 55}, "mean_difference": 0.0, "mean_absolute_difference_as_percent_of_the_mean_size": null, "mean_absolute_difference_in_changes_between_members_as_percent_of_their_mean_size": null}, "optB88-vdW against rev-vdW-DF2": {"on_each_member's_sign": {"agree": 0, "disagree": 0, "too_close_to_tell": 11}, "on_each_pair's_order": {"agree": 0, "disagree": 0, "too_close_to_tell": 55}, "mean_difference": 0.0, "mean_absolute_difference_as_percent_of_the_mean_size": null, "mean_absolute_difference_in_changes_between_members_as_percent_of_their_mean_size": null}, "RPBE against rev-vdW-DF2": {"on_each_member's_sign": {"agree": 0, "disagree": 0, "too_close_to_tell": 11}, "on_each_pair's_order": {"agree": 0, "disagree": 0, "too_close_to_tell": 55}, "mean_difference": 0.0, "mean_absolute_difference_as_percent_of_the_mean_size": null, "mean_absolute_difference_in_changes_between_members_as_percent_of_their_mean_size": null}}}]}